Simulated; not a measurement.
{"series": "Wet etching by OH⁻, with 1 further water molecule: Si–CH₃, with OH or F on the centre", "what_changes": "the number of F groups on the centre", "about": "These values are gathered from the members' own records, and the series may have further members that aren't given here. A pair of members is compared in the methods that have both. The methods disagree on it if two put it in opposite orders, each by more than any stated margin, and it's otherwise too close to tell if one is within that margin. Signs are counted likewise. A percentage is null where the mean size is within the margin. Agreement between methods doesn't show that they're right.", "quantities": [{"quantity": "the free-energy barrier at 25 °C, in kJ/mol, as the largest rise from the separate reactants, their complex or an intermediate", "methods_and_checks": ["Each cluster is a free molecule, whose name gives the bond that breaks after a dash, or as atoms 1 and 2 of its SMILES, and one step's rate isn't a film's etch rate. The functionals' values are def2-TZVPD single points by PySCF 2.15.1, in SMD water unless another continuum is named, on B3LYP-D4's structures, which a learned potential proposed, and with B3LYP-D4's vibrations. Any CCSD(T) is Psi4 1.11's DLPNO, with MP2's correction to the basis limit and ωB97M-V's solvation. The separate reactants are the cluster alone, and the etchant with its waters, each at 1 mol/L but for water, which is pure. Every method's barrier is along the path whose top is the lowest found by ωB97M-V, though it may start from a minimum beside that path, and every method's highest free energy is on that same path, which needn't be the lowest by the other methods. These calculations missed their check against measurements. ωB97M-V's barriers are 13 kJ/mol (17%) off on average for molecules in water, and order 49 of 53 clearly different pairs rightly, but its differences are about as far off as the measured ones are large. Against films' etch rates it's 27 kJ/mol (30%) off for Si, Ge and their compounds, and 44 (54%) too low for metals' oxides. It orders only 24 of 35 clear pairs of films rightly, and wrongly makes nitride faster than silica in dilute HF, and Ge slower than Si in H₂O₂.", "The continuum alone hydrates a small ion too weakly, so with few waters the separate reactants lie too high, by tens of kJ/mol where there are none, and the levels above them are too low. The barrier can still be much higher, with so little water to carry a proton or hydrate the group that leaves.", "Water's own path also runs in such a bath, so a barrier above water's doesn't mean that this etchant slows the step."], "members": [{"member": "Si(OH)₃–CH₃", "note": "Associative. Its record lists a doubt.", "ωB97M-V": 109.5, "PBE0-D3(BJ)": 117.5, "r²SCAN-D4": 112.6, "LC-ωPBE-D3(BJ)": 120.5, "CCSD(T)": 113.5, "ωB97M-V in C-PCM": 106.6}, {"member": "SiF₃–CH₃", "note": "Associative.", "ωB97M-V": 145.4, "PBE0-D3(BJ)": 141.9, "r²SCAN-D4": 131.0, "LC-ωPBE-D3(BJ)": 146.1, "CCSD(T)": 154.4, "ωB97M-V in C-PCM": 148.1}], "agreement": {"margin": 4.0, "all methods": {"on_each_member's_sign": {"agree": 2, "disagree": 0}, "on_each_pair's_order": {"agree": 1, "disagree": 0}}, "PBE0-D3(BJ) against ωB97M-V": {"on_each_member's_sign": {"agree": 2, "disagree": 0}, "on_each_pair's_order": {"agree": 1, "disagree": 0}, "mean_difference": 2.25, "mean_absolute_difference_as_percent_of_the_mean_size": 4.5, "mean_absolute_difference_in_changes_between_members_as_percent_of_their_mean_size": 32.0}, "r²SCAN-D4 against ωB97M-V": {"on_each_member's_sign": {"agree": 2, "disagree": 0}, "on_each_pair's_order": {"agree": 1, "disagree": 0}, "mean_difference": -5.65, "mean_absolute_difference_as_percent_of_the_mean_size": 6.9, "mean_absolute_difference_in_changes_between_members_as_percent_of_their_mean_size": 48.7}, "LC-ωPBE-D3(BJ) against ωB97M-V": {"on_each_member's_sign": {"agree": 2, "disagree": 0}, "on_each_pair's_order": {"agree": 1, "disagree": 0}, "mean_difference": 5.85, "mean_absolute_difference_as_percent_of_the_mean_size": 4.6, "mean_absolute_difference_in_changes_between_members_as_percent_of_their_mean_size": 28.7}, "CCSD(T) against ωB97M-V": {"on_each_member's_sign": {"agree": 2, "disagree": 0}, "on_each_pair's_order": {"agree": 1, "disagree": 0}, "mean_difference": 6.5, "mean_absolute_difference_as_percent_of_the_mean_size": 5.1, "mean_absolute_difference_in_changes_between_members_as_percent_of_their_mean_size": 13.9}, "ωB97M-V in C-PCM against ωB97M-V": {"on_each_member's_sign": {"agree": 2, "disagree": 0}, "on_each_pair's_order": {"agree": 1, "disagree": 0}, "mean_difference": -0.1, "mean_absolute_difference_as_percent_of_the_mean_size": 2.2, "mean_absolute_difference_in_changes_between_members_as_percent_of_their_mean_size": 15.6}}}, {"quantity": "the path's highest free energy above the separate reactants at 25 °C, in kJ/mol", "methods_and_checks": ["Each cluster is a free molecule, whose name gives the bond that breaks after a dash, or as atoms 1 and 2 of its SMILES, and one step's rate isn't a film's etch rate. The functionals' values are def2-TZVPD single points by PySCF 2.15.1, in SMD water unless another continuum is named, on B3LYP-D4's structures, which a learned potential proposed, and with B3LYP-D4's vibrations. Any CCSD(T) is Psi4 1.11's DLPNO, with MP2's correction to the basis limit and ωB97M-V's solvation. The separate reactants are the cluster alone, and the etchant with its waters, each at 1 mol/L but for water, which is pure. Every method's barrier is along the path whose top is the lowest found by ωB97M-V, though it may start from a minimum beside that path, and every method's highest free energy is on that same path, which needn't be the lowest by the other methods. These calculations missed their check against measurements. ωB97M-V's barriers are 13 kJ/mol (17%) off on average for molecules in water, and order 49 of 53 clearly different pairs rightly, but its differences are about as far off as the measured ones are large. Against films' etch rates it's 27 kJ/mol (30%) off for Si, Ge and their compounds, and 44 (54%) too low for metals' oxides. It orders only 24 of 35 clear pairs of films rightly, and wrongly makes nitride faster than silica in dilute HF, and Ge slower than Si in H₂O₂.", "The continuum alone hydrates a small ion too weakly, so with few waters the separate reactants lie too high, by tens of kJ/mol where there are none, and the levels above them are too low. The barrier can still be much higher, with so little water to carry a proton or hydrate the group that leaves.", "Water's own path also runs in such a bath, so a barrier above water's doesn't mean that this etchant slows the step."], "members": [{"member": "Si(OH)₃–CH₃", "ωB97M-V": 94.5, "PBE0-D3(BJ)": 100.3, "r²SCAN-D4": 92.3, "LC-ωPBE-D3(BJ)": 109.8, "CCSD(T)": 96.5, "ωB97M-V in C-PCM": 80.4}, {"member": "SiF₃–CH₃", "ωB97M-V": 70.5, "PBE0-D3(BJ)": 73.5, "r²SCAN-D4": 60.2, "LC-ωPBE-D3(BJ)": 72.3, "CCSD(T)": 81.5, "ωB97M-V in C-PCM": 53.0}], "agreement": {"margin": 4.0, "all methods": {"on_each_member's_sign": {"agree": 2, "disagree": 0}, "on_each_pair's_order": {"agree": 1, "disagree": 0}}, "PBE0-D3(BJ) against ωB97M-V": {"on_each_member's_sign": {"agree": 2, "disagree": 0}, "on_each_pair's_order": {"agree": 1, "disagree": 0}, "mean_difference": 4.4, "mean_absolute_difference_as_percent_of_the_mean_size": 5.3, "mean_absolute_difference_in_changes_between_members_as_percent_of_their_mean_size": 11.7}, "r²SCAN-D4 against ωB97M-V": {"on_each_member's_sign": {"agree": 2, "disagree": 0}, "on_each_pair's_order": {"agree": 1, "disagree": 0}, "mean_difference": -6.25, "mean_absolute_difference_as_percent_of_the_mean_size": 7.6, "mean_absolute_difference_in_changes_between_members_as_percent_of_their_mean_size": 33.7}, "LC-ωPBE-D3(BJ) against ωB97M-V": {"on_each_member's_sign": {"agree": 2, "disagree": 0}, "on_each_pair's_order": {"agree": 1, "disagree": 0}, "mean_difference": 8.55, "mean_absolute_difference_as_percent_of_the_mean_size": 10.4, "mean_absolute_difference_in_changes_between_members_as_percent_of_their_mean_size": 56.2}, "CCSD(T) against ωB97M-V": {"on_each_member's_sign": {"agree": 2, "disagree": 0}, "on_each_pair's_order": {"agree": 1, "disagree": 0}, "mean_difference": 6.5, "mean_absolute_difference_as_percent_of_the_mean_size": 7.9, "mean_absolute_difference_in_changes_between_members_as_percent_of_their_mean_size": 37.5}, "ωB97M-V in C-PCM against ωB97M-V": {"on_each_member's_sign": {"agree": 2, "disagree": 0}, "on_each_pair's_order": {"agree": 1, "disagree": 0}, "mean_difference": -15.8, "mean_absolute_difference_as_percent_of_the_mean_size": 19.2, "mean_absolute_difference_in_changes_between_members_as_percent_of_their_mean_size": 14.2}}}]}